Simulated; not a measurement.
{"material": "Pcca BiGaO₃(001) on Ibam SiSe₂(100)", "family": "junctions of semiconductors and insulators", "design": {"substrate": "SiSe2", "film": "BiGaO3", "fit": 1}, "method": "One abrupt interface between two stoichiometric slabs in vacuum, at 0 K, with the film strained to the substrate. Indices are on the axes of each space group's standard setting. Each crystal was relaxed beforehand in r²SCAN+rVV10 in VASP. The learned potential PET-MAD ranked its faces and endings, and with D3 chose the arrangement, and but for magnetic metals and some other magnets set the film's thinning and inner displacements and each slab's far face, which DFT holds as they are. r²SCAN+rVV10 in our DFT code (PAW, 480 eV, dipole correction) relaxed up to 6 Å on each side of the interface, and the same atoms of each slab alone, for up to three pairs of endings. The values are those of the pair with the highest work of separation less the cost of its two cuts, which is the potential's less what the bare slabs gain in DFT. Band edges are those of the unstrained bulk crystals in HSE06, plus any spin–orbit shift from r²SCAN in VASP, lined up by the atoms' potentials in each slab's middle, and followed to the interface along any field there.", "check_against_measurements": {"summary": "The valence offsets were compared with published measurements on 103 pairs, whatever face was measured, and the conduction offsets on 40, many of them derived from measured gaps. They were 0.91 and 0.93 eV off (root mean square). Half of the valence offsets were within 0.38 eV, but 19 missed by over 1 eV, and the worst by 3.9 eV. Sorted afterwards, those with a face that is said to be made neutral by a partly filled plane, or with a warning of a field, did no better than predicting no change, and those with a gap of over 6 eV were about 1.2 eV off. The work and the dipole are unchecked. About a fifth of the library was added after this comparison: most of its magnets, ordered alloys and semimetals, every crystal of over 24 atoms, and those with Pr, Nd or a noble gas.", "properties": {"valence offset": {"bar": "missed, with a mean error in a change of 0.92 eV, against a bar of 0.35 and 1.76 for predicting no change", "least_change_taken_as_resolved": "0.95 eV"}, "conduction offset": {"bar": "missed, with a mean error in a change of 0.70 eV, against a bar of 0.35 and 1.42 for predicting no change", "least_change_taken_as_resolved": "0.95 eV"}}}, "known_limit": "Our DFT code often warns that a k-mesh, which is shifted off Γ, lacks the crystal's symmetry. For 107 bulk crystals with that warning, the HSE06 gaps were within 0.1 eV of VASP's. Its effect on the slabs is untested.", "warnings": ["Nothing tests how far the two crystals would react in time, or whether this interface could be grown. Other faces, endings or oxygen contents can give very different values."], "caution": "Some of these results are doubtful; see the notes after them.", "substrate": {"formula": "SiSe2", "space_group": "Ibam", "lattice_lengths_A": [6.008, 9.642, 5.851], "face": "(100)", "cells_in_the_ending": 1, "outer_planes_before_relaxing": "Se₂, Si₂ at 1.3 Å, Se₂ at 2.6 Å", "on_the_relaxed_bare_face": "each element's outermost atom lies at a depth of 0.0 Å for Se and 1.3 Å for Si", "hse06_gap_eV": 2.66, "r2scan_rvv10_gap_without_spin_orbit_coupling_eV": 2.04, "spin_orbit_coupling_included": true, "bare_ionisation_energy_eV": 6.21, "bare_electron_affinity_eV": 3.55}, "film": {"formula": "BiGaO3", "space_group": "Pcca", "lattice_lengths_A": [5.413, 5.143, 9.878], "face": "(001)", "cells_in_the_ending": 1, "outer_planes_before_relaxing": "O, BiGa at 1.2 Å, O₂ at 2.0 Å, O₂ at 3.0 Å (the cut goes through a plane of O₂, and leaves it partly filled, with O)", "on_the_relaxed_bare_face": "each element's outermost atom lies at a depth of 0.0 Å for O, 1.0 Å for Bi and 1.3 Å for Ga", "note": "The lattice lengths are the unstrained crystal's, and the bare levels the strained film's.", "hse06_gap_eV": 2.94, "r2scan_rvv10_gap_without_spin_orbit_coupling_eV": 2.34, "spin_orbit_coupling_included": true, "bare_ionisation_energy_eV": 7.2, "bare_electron_affinity_eV": 4.26}, "fit": "4 cells of BiGaO₃(001) on 2 of SiSe₂(100), with [1-20] along [01-1], in 112.8 Å² and 232 atoms; the film is strained by +4.8% and −3.3% in the plane and +0.6% along its normal", "values": {"valence_offset_eV": -0.67, "conduction_offset_eV": -0.39, "work_of_separation_J_per_m2": 0.18, "shortest_distance_across_A": 2.84, "interface_dipole_eV": 0.32, "alignment": "staggered (type II), with the lower conduction edge in BiGaO₃ and the higher valence edge in SiSe₂"}, "standard_errors": {}, "definitions": {"valence_offset_eV": "The film's valence edge less the substrate's.", "conduction_offset_eV": "The film's conduction edge less the substrate's.", "work_of_separation_J_per_m2": "The energy to part the interface into two relaxed slabs, with the film still strained.", "shortest_distance_across_A": "The shortest distance between an atom of the substrate and one of the film.", "interface_dipole_eV": "How far joining raises the film's levels against the substrate's, from where a common vacuum level puts them."}, "search": ["the learned potential PET-MAD, with D3's dispersion, relaxed 32 placings, and has a work of separation of 0.19 J/m² for this one", "SiSe₂ ends, before relaxing and in one cell of its face, in Se₂, Si₂ at 1.3 Å, Se₂ at 2.6 Å", "BiGaO₃ ends, before relaxing and in one cell of its face, in O, BiGa at 1.2 Å, O₂ at 2.0 Å, O₂ at 3.0 Å (the cut goes through a plane of O₂, and leaves it partly filled, with O)"], "other_endings": [], "bonding": "shortest distance across 2.84 Å (O–Se, the film's atom first); contacts within 1.17 times their covalent radii and 0.7 Å of both atoms' shortest: none", "structure": {"cell_A": [[5.851, 9.642, 0.0], [-5.851, 9.642, 0.0], [0.0, 0.0, 53.76]], "symbols": "Se Se Si Si Se Se Se Se Si Si Se Se Se Se Si Si Se Se Se Se Si Si Se Se Se Se Si Si Se Se Se Se Si Si Se Se Se Se Si Si Se Se Se Se Si Si Se Se Se Se Si Si Se Se Se Se Si Si Se Se Se Se Si Si Se Se Se Se Si Si Se Se O Ga Bi O O O O Bi Ga O O Ga Bi O O O O Bi Ga O O Ga Bi O O O O Bi Ga O O Ga Bi O O O O Bi Ga O O Ga Bi O O O O Bi Ga O O Ga Bi O O O O Bi Ga O O Ga Bi O O O O Bi Ga O O Ga Bi O O O O Bi Ga O O Ga Bi O O O O Bi Ga O O Ga Bi O O O O Bi Ga O O Ga Bi O O O O Bi Ga O O Ga Bi O O O O Bi Ga O O Ga Bi O O O O Bi Ga O O Ga Bi O O O O Bi Ga O O Ga Bi O O O O Bi Ga O O Ga Bi O O O O Bi Ga O", "substrate_atoms": 72, "positions_from_the_learned_potential_A": [[0.01, 13.26, 7.31], [2.93, 6.03, 7.33], [-1.45, 14.46, 8.58], [1.47, 4.81, 8.59], [0.01, 15.67, 9.84], [-2.91, 13.22, 9.83], [2.92, 8.45, 10.38], [-0.0, 10.83, 10.38], [-4.39, 9.64, 11.66], [-1.46, 9.64, 11.67], [-2.93, 10.84, 12.94], [0.0, 8.45, 12.94], [-0.0, 3.62, 13.38], [2.93, 6.02, 13.38], [-1.46, 14.46, 14.66], [1.46, 4.82, 14.66], [0.0, 6.02, 15.95], [-2.93, 13.27, 15.95], [2.93, 8.45, 16.38], [-0.0, 1.2, 16.38], [-4.39, 9.64, 17.67], [-1.46, 9.64, 17.67], [-2.93, 10.84, 18.95], [0.0, 8.45, 18.95], [-0.0, 3.62, 19.39], [2.93, 6.02, 19.39], [-1.46, 14.46, 20.66], [1.46, 4.82, 20.66], [-0.0, 6.01, 21.96], [-2.92, 13.28, 21.95], [2.81, 8.18, 22.82], [-0.17, 1.07, 22.45], [-4.43, 9.62, 23.65], [-1.5, 9.76, 23.69], [-3.05, 11.07, 24.75], [-0.21, 8.56, 25.15], [0.01, 3.61, 7.31], [-2.92, 6.03, 7.33], [-1.45, 4.81, 8.58], [1.47, 14.45, 8.59], [0.01, 6.03, 9.84], [2.94, 13.22, 9.83], [-2.93, 8.45, 10.38], [-0.0, 1.19, 10.38], [1.46, 9.64, 11.66], [4.39, 9.64, 11.67], [2.93, 10.84, 12.94], [0.0, 18.09, 12.94], [0.0, 13.27, 13.38], [-2.93, 6.02, 13.38], [-1.46, 4.82, 14.66], [1.46, 14.46, 14.66], [-0.0, 15.66, 15.95], [2.93, 13.27, 15.95], [-2.93, 8.45, 16.38], [-0.0, 10.84, 16.38], [1.46, 9.64, 17.67], [4.39, 9.64, 17.67], [2.93, 10.84, 18.95], [0.0, 18.09, 18.95], [-0.0, 13.27, 19.39], [-2.93, 6.02, 19.39], [-1.47, 4.82, 20.67], [1.46, 14.46, 20.66], [-0.0, 15.65, 21.94], [2.92, 13.27, 21.95], [-2.89, 8.5, 22.4], [0.14, 10.86, 22.56], [1.44, 9.59, 23.97], [4.37, 9.48, 23.85], [3.0, 10.8, 25.12], [0.11, 17.86, 24.89], [0.37, 17.13, 46.45], [0.48, 18.32, 45.1], [-1.75, 8.2, 45.4], [-3.7, 9.35, 44.78], [4.82, 9.58, 44.53], [0.41, 16.78, 43.81], [-2.23, 7.02, 43.29], [-3.35, 10.66, 43.02], [-3.97, 6.92, 42.68], [-4.28, 8.48, 41.66], [4.78, 10.22, 41.6], [-5.56, 9.35, 40.62], [-1.9, 8.15, 40.24], [-4.8, 10.73, 39.67], [-0.46, 17.62, 39.67], [1.0, 15.21, 38.63], [-3.34, 8.32, 38.63], [-3.37, 10.56, 38.06], [-4.09, 6.94, 37.68], [0.44, 17.45, 36.66], [0.16, 1.25, 36.67], [-5.55, 9.35, 35.6], [-1.9, 8.15, 35.27], [-3.92, 9.26, 34.73], [4.52, 9.46, 34.72], [0.13, 16.69, 33.63], [-2.46, 6.85, 33.62], [-3.36, 10.56, 33.09], [-4.09, 6.94, 32.76], [-4.21, 8.49, 31.69], [4.83, 10.22, 31.71], [0.24, 18.87, 30.71], [-2.02, 8.16, 30.26], [-5.12, 10.55, 29.5], [-0.72, 17.48, 30.01], [0.79, 15.04, 28.53], [-3.58, 8.1, 28.77], [-3.57, 10.44, 27.89], [-3.55, 6.36, 28.18], [0.45, 1.15, 26.85], [3.29, 12.31, 46.45], [3.41, 13.5, 45.1], [1.18, 3.38, 45.4], [-0.77, 4.53, 44.78], [1.9, 14.4, 44.53], [3.34, 11.96, 43.81], [0.7, 2.2, 43.29], [-0.42, 5.84, 43.02], [-1.04, 2.1, 42.68], [-1.35, 3.66, 41.66], [1.86, 15.04, 41.6], [-2.63, 4.53, 40.62], [1.02, 3.33, 40.24], [-1.88, 5.91, 39.67], [2.46, 12.8, 39.67], [3.92, 10.39, 38.63], [-0.42, 3.5, 38.63], [-0.44, 5.74, 38.06], [-1.17, 2.12, 37.68], [3.36, 12.62, 36.66], [-2.77, 6.07, 36.67], [-2.63, 4.53, 35.6], [1.03, 3.33, 35.27], [-0.99, 4.44, 34.73], [1.59, 14.28, 34.72], [3.05, 11.87, 33.63], [0.47, 2.03, 33.62], [-0.44, 5.74, 33.09], [-1.17, 2.12, 32.76], [-1.29, 3.66, 31.68], [1.91, 15.06, 31.68], [3.16, 14.04, 30.68], [0.91, 3.36, 30.29], [-2.16, 5.71, 29.48], [2.18, 12.69, 29.94], [3.74, 10.21, 28.56], [-0.67, 3.32, 28.81], [-0.63, 5.58, 27.89], [-0.64, 1.57, 28.21], [-2.47, 5.8, 26.85], [-1.1, 9.9, 46.45], [-0.98, 11.09, 45.1], [2.64, 10.61, 45.4], [0.69, 11.76, 44.78], [-2.49, 11.99, 44.53], [-1.05, 9.55, 43.81], [2.16, 9.43, 43.29], [1.04, 13.07, 43.02], [0.42, 9.33, 42.68], [0.11, 10.89, 41.66], [-2.53, 12.63, 41.6], [-1.17, 11.77, 40.62], [2.48, 10.56, 40.24], [-0.42, 13.14, 39.67], [-1.93, 10.39, 39.67], [-0.46, 7.98, 38.63], [1.04, 10.73, 38.63], [1.02, 12.97, 38.06], [0.29, 9.35, 37.68], [-1.03, 10.21, 36.66], [-1.31, 13.3, 36.67], [-1.17, 11.76, 35.6], [2.49, 10.56, 35.27], [0.47, 11.67, 34.73], [-2.8, 11.87, 34.72], [-1.34, 9.45, 33.63], [1.93, 9.26, 33.62], [1.03, 12.97, 33.09], [0.29, 9.35, 32.76], [0.18, 10.89, 31.68], [-2.47, 12.64, 31.69], [-1.23, 11.64, 30.7], [2.38, 10.56, 30.26], [-0.7, 12.93, 29.48], [-2.2, 10.28, 29.97], [-0.65, 7.8, 28.55], [0.86, 10.49, 28.72], [0.83, 12.81, 27.88], [0.87, 8.73, 28.18], [-1.01, 13.04, 26.85], [1.83, 5.07, 46.45], [1.94, 6.27, 45.1], [-0.28, 15.43, 45.4], [3.61, 6.94, 44.78], [0.43, 7.17, 44.53], [1.88, 4.73, 43.81], [-0.76, 14.25, 43.29], [3.97, 8.25, 43.02], [-2.5, 14.15, 42.68], [3.04, 6.07, 41.66], [0.39, 7.81, 41.6], [1.76, 6.94, 40.62], [-0.44, 15.38, 40.24], [2.51, 8.32, 39.67], [1.0, 5.57, 39.67], [-3.39, 12.8, 38.63], [-1.88, 15.55, 38.63], [3.94, 8.15, 38.06], [-2.63, 14.17, 37.68], [1.9, 5.39, 36.66], [1.62, 8.48, 36.67], [1.76, 6.94, 35.6], [-0.44, 15.38, 35.27], [3.4, 6.85, 34.73], [0.13, 7.05, 34.72], [1.59, 4.63, 33.63], [-0.99, 14.08, 33.62], [3.95, 8.15, 33.09], [-2.63, 14.17, 32.76], [3.12, 6.07, 31.68], [0.45, 7.81, 31.72], [1.7, 6.82, 30.72], [-0.52, 15.36, 30.3], [2.25, 8.14, 29.53], [0.73, 5.46, 29.96], [-3.6, 12.66, 28.54], [-2.08, 15.35, 28.79], [3.81, 7.93, 27.95], [-2.08, 13.6, 28.19], [1.95, 7.98, 26.93]], "relaxed_positions_A": [[0.01, 13.26, 7.31], [2.93, 6.03, 7.33], [-1.45, 14.46, 8.58], [1.47, 4.81, 8.59], [0.01, 15.67, 9.84], [-2.91, 13.22, 9.83], [2.92, 8.45, 10.38], [-0.0, 10.83, 10.38], [-4.39, 9.64, 11.66], [-1.46, 9.64, 11.67], [-2.93, 10.84, 12.94], [0.0, 8.45, 12.94], [0.0, 3.62, 13.38], [2.93, 6.02, 13.38], [-1.46, 14.46, 14.66], [1.46, 4.82, 14.66], [0.0, 6.02, 15.95], [-2.93, 13.27, 15.95], [2.93, 8.45, 16.38], [0.0, 1.2, 16.38], [-4.39, 9.64, 17.67], [-1.46, 9.64, 17.67], [-2.93, 10.84, 18.95], [0.0, 8.45, 18.95], [0.0, 3.62, 19.39], [2.93, 6.02, 19.39], [-1.46, 14.46, 20.66], [1.46, 4.82, 20.67], [-0.0, 6.0, 21.97], [-2.92, 13.27, 21.95], [2.82, 8.2, 22.79], [-0.16, 1.08, 22.43], [-4.42, 9.62, 23.64], [-1.49, 9.76, 23.69], [-3.04, 11.06, 24.75], [-0.2, 8.57, 25.15], [0.01, 3.61, 7.31], [-2.92, 6.03, 7.33], [-1.45, 4.81, 8.58], [1.47, 14.45, 8.59], [0.01, 6.03, 9.84], [2.94, 13.22, 9.83], [-2.93, 8.45, 10.38], [-0.0, 1.19, 10.38], [1.46, 9.64, 11.66], [4.39, 9.64, 11.67], [2.93, 10.84, 12.94], [0.0, 18.09, 12.94], [0.0, 13.27, 13.38], [-2.93, 6.02, 13.38], [-1.46, 4.82, 14.66], [1.46, 14.46, 14.66], [0.0, 15.66, 15.95], [2.93, 13.27, 15.95], [-2.93, 8.45, 16.38], [0.0, 10.84, 16.38], [1.46, 9.64, 17.67], [4.39, 9.64, 17.67], [2.93, 10.84, 18.95], [0.0, 18.09, 18.95], [0.0, 13.27, 19.39], [-2.93, 6.02, 19.39], [-1.47, 4.82, 20.67], [1.46, 14.46, 20.67], [-0.0, 15.65, 21.95], [2.92, 13.28, 21.96], [-2.88, 8.49, 22.39], [0.14, 10.88, 22.56], [1.44, 9.6, 23.95], [4.38, 9.48, 23.83], [3.01, 10.8, 25.1], [0.12, 17.86, 24.87], [0.36, 17.13, 46.44], [0.48, 18.32, 45.1], [-1.75, 8.2, 45.39], [-3.7, 9.35, 44.77], [4.82, 9.58, 44.52], [0.41, 16.78, 43.81], [-2.23, 7.02, 43.28], [-3.35, 10.66, 43.02], [-3.97, 6.92, 42.67], [-4.28, 8.48, 41.65], [4.78, 10.22, 41.59], [-5.56, 9.35, 40.61], [-1.91, 8.15, 40.23], [-4.81, 10.73, 39.66], [-0.47, 17.62, 39.66], [0.99, 15.21, 38.63], [-3.35, 8.32, 38.63], [-3.37, 10.56, 38.05], [-4.1, 6.94, 37.67], [0.43, 17.44, 36.65], [0.15, 1.25, 36.67], [-5.56, 9.35, 35.59], [-1.9, 8.15, 35.26], [-3.92, 9.26, 34.73], [4.51, 9.46, 34.72], [0.12, 16.69, 33.62], [-2.46, 6.85, 33.61], [-3.37, 10.56, 33.08], [-4.1, 6.94, 32.75], [-4.21, 8.49, 31.68], [4.83, 10.22, 31.7], [0.23, 18.87, 30.71], [-2.02, 8.16, 30.27], [-5.12, 10.55, 29.51], [-0.72, 17.48, 29.99], [0.79, 15.03, 28.53], [-3.58, 8.1, 28.78], [-3.57, 10.44, 27.91], [-3.55, 6.35, 28.19], [0.45, 1.12, 26.87], [3.29, 12.3, 46.44], [3.4, 13.5, 45.1], [1.17, 3.38, 45.39], [-0.78, 4.53, 44.77], [1.89, 14.4, 44.52], [3.34, 11.96, 43.81], [0.69, 2.2, 43.28], [-0.43, 5.84, 43.02], [-1.04, 2.1, 42.67], [-1.35, 3.66, 41.65], [1.85, 15.04, 41.59], [-2.64, 4.53, 40.61], [1.02, 3.33, 40.23], [-1.88, 5.91, 39.66], [2.46, 12.8, 39.66], [3.92, 10.39, 38.63], [-0.42, 3.5, 38.63], [-0.45, 5.74, 38.05], [-1.17, 2.12, 37.67], [3.36, 12.62, 36.65], [-2.77, 6.07, 36.67], [-2.63, 4.53, 35.59], [1.02, 3.33, 35.26], [-1.0, 4.44, 34.73], [1.59, 14.28, 34.72], [3.05, 11.86, 33.62], [0.46, 2.03, 33.61], [-0.44, 5.74, 33.08], [-1.17, 2.12, 32.75], [-1.29, 3.66, 31.67], [1.91, 15.06, 31.67], [3.16, 14.04, 30.68], [0.91, 3.37, 30.29], [-2.16, 5.72, 29.49], [2.19, 12.68, 29.94], [3.73, 10.21, 28.57], [-0.67, 3.32, 28.81], [-0.63, 5.59, 27.89], [-0.64, 1.57, 28.22], [-2.47, 5.79, 26.86], [-1.1, 9.89, 46.44], [-0.99, 11.09, 45.1], [2.64, 10.61, 45.39], [0.68, 11.76, 44.77], [-2.5, 11.99, 44.52], [-1.05, 9.55, 43.81], [2.16, 9.43, 43.28], [1.04, 13.07, 43.02], [0.42, 9.33, 42.67], [0.11, 10.89, 41.65], [-2.54, 12.63, 41.59], [-1.17, 11.76, 40.61], [2.48, 10.56, 40.23], [-0.42, 13.14, 39.66], [-1.93, 10.39, 39.66], [-0.47, 7.98, 38.63], [1.04, 10.73, 38.63], [1.02, 12.97, 38.05], [0.29, 9.35, 37.67], [-1.03, 10.21, 36.65], [-1.31, 13.3, 36.67], [-1.17, 11.76, 35.59], [2.48, 10.56, 35.26], [0.47, 11.67, 34.73], [-2.8, 11.87, 34.72], [-1.34, 9.45, 33.62], [1.93, 9.26, 33.61], [1.02, 12.97, 33.08], [0.29, 9.35, 32.75], [0.18, 10.89, 31.68], [-2.47, 12.64, 31.69], [-1.23, 11.64, 30.71], [2.38, 10.57, 30.27], [-0.69, 12.94, 29.49], [-2.2, 10.27, 29.98], [-0.66, 7.8, 28.56], [0.85, 10.5, 28.74], [0.84, 12.8, 27.89], [0.87, 8.73, 28.19], [-1.02, 12.98, 26.87], [1.83, 5.07, 46.44], [1.94, 6.27, 45.1], [-0.29, 15.43, 45.39], [3.61, 6.94, 44.77], [0.43, 7.17, 44.52], [1.87, 4.73, 43.81], [-0.77, 14.25, 43.28], [3.96, 8.25, 43.02], [-2.51, 14.15, 42.67], [3.03, 6.07, 41.65], [0.39, 7.81, 41.59], [1.75, 6.94, 40.61], [-0.45, 15.38, 40.23], [2.51, 8.32, 39.66], [0.99, 5.57, 39.66], [-3.39, 12.8, 38.63], [-1.89, 15.55, 38.63], [3.94, 8.15, 38.05], [-2.64, 14.17, 37.67], [1.89, 5.39, 36.65], [1.61, 8.48, 36.67], [1.76, 6.94, 35.59], [-0.44, 15.38, 35.26], [3.39, 6.85, 34.73], [0.12, 7.05, 34.72], [1.58, 4.63, 33.62], [-1.0, 14.08, 33.61], [3.95, 8.15, 33.08], [-2.64, 14.17, 32.75], [3.11, 6.07, 31.68], [0.44, 7.81, 31.7], [1.7, 6.82, 30.72], [-0.52, 15.37, 30.3], [2.25, 8.14, 29.53], [0.74, 5.47, 29.95], [-3.6, 12.65, 28.55], [-2.08, 15.34, 28.78], [3.81, 7.95, 27.95], [-2.07, 13.59, 28.2], [1.94, 8.0, 26.94]], "largest_force_eV_per_A": 0.021}, "notes_on_the_results": {"warnings": ["BiGaO₃'s bare levels, and so the dipole, are those of its partly filled plane, and may be far from a real surface's. So may the line-up, where the crystals hardly bond."]}, "run_times": ["structure search with the learned potential PET-MAD and D3 (232 atoms): 605 s on 16 vCPUs (AMD EPYC).", "r²SCAN+rVV10 potentials and edges of a bulk crystal in our DFT code, 2 runs (6 to 20 atoms): 6 to 7 s each on 16 vCPUs (AMD EPYC).", "HSE06 band edges of a bulk crystal in our DFT code (6 atoms): 11 s on 16 vCPUs (AMD EPYC).", "HSE06 band edges of a bulk crystal in our DFT code (20 atoms): 26 s on 60 vCPUs (AMD EPYC).", "r²SCAN+rVV10 relaxation of a slab in our DFT code, 3 runs (72 to 232 atoms): 127 to 409 s each on 16 vCPUs (AMD EPYC, Intel Xeon).", "r²SCAN+rVV10 single point of a slab in our DFT code, 3 runs (72 to 232 atoms): 34 to 702 s each on 16 vCPUs (AMD EPYC, Intel Xeon)."]}